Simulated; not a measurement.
{"formula": "Rb3K2AuP2", "space_group": "R-3m", "property": "effective masses", "method": {"name": "r²SCAN+rVV10 without spin–orbit coupling or phonons, as the bare bands' conductivity masses, averaged over each edge's carriers at 300 K", "program": "The DFT code and BoltzTraP2 26.3.1", "known_error": "In our tests against HSE06 with spin–orbit coupling, r²SCAN's mean masses were 8% off for the electrons of 12 semiconductors and 13% off for the holes of nine, which were mostly too light."}, "notes": ["A carrier's mass is the harmonic mean over directions.", "The distance to the next band is the least at one k-point, among the states within 0.1 eV of the edge.", "Spin–orbit coupling on its heavy atoms can change the masses markedly.", "Coordinates of k are in the reciprocal axes of the conventional cell.", "The remaining notes are on the crystal's structure and ground state.", "The gap in r²SCAN+rVV10 is typically 20 to 30% too narrow, by our tests."], "caution": "Some of these results are doubtful; see the notes after them.", "values": {"electron_mass_mₑ": 0.28, "electron_masses_by_direction_mₑ": {"in the ab plane": 0.3, "along c": 0.25}, "electron_density_of_states_mass_mₑ": 0.27, "effective_density_of_conduction_states_at_300_K_per_cm3": 3.6e+18, "conduction_bottom_at": "Γ", "distance_to_the_next_conduction_band_eV": 0.96, "hole_mass_mₑ": 2.2, "hole_masses_by_direction_mₑ": {"in the ab plane": 3.0, "along c": 1.5}, "hole_density_of_states_mass_mₑ": 9.3, "effective_density_of_valence_states_at_300_K_per_cm3": 7.1e+20, "valence_top_at": "near k = (0.16, 0.01, 1.3)", "distance_to_the_next_valence_band_eV": 0.0}, "structure": {"cell": {"a": 5.712, "c": 26.522}, "sites": [["Rb", "3a", 0, 0, 0], ["Rb", "6c", 0, 0, 0.1339], ["K", "6c", 0, 0, 0.2842], ["Au", "3b", 0, 0, 0.5], ["P", "6c", 0, 0, 0.4093]], "relaxed_in": "r²SCAN+rVV10", "starting_structure": "a guess, made by putting other elements into a known structure and scaling its cell"}, "ground_state": {"method": "r²SCAN+rVV10", "program": "dft", "energy_above_hull_meV_per_atom": 0, "magnetic_order": "none"}, "notes_on_the_results": {"notes": ["HSE06 puts the valence top at zone-boundary point k = (0, 0, 1.5), so the holes' masses may differ from these."]}, "run_times": {"this_property": ["r²SCAN+rVV10 single point with band energies, 3 runs (8 atoms, 32 k-points): from 6 s (bands at 1 k-point) to 9 s (bands at 31 k-points) on 4 vCPUs (Intel Xeon), summing to 24 s.", "r²SCAN+rVV10 single point with band energies, 4 runs (8 atoms, 32 k-points): from 6 s (bands at 200 k-points) to 8 s (bands at 320 k-points) on 16 vCPUs (Intel Xeon), summing to 29 s.", "BoltzTraP2, band interpolation and Boltzmann transport (8 atoms, 3 bands, 479 irreducible k-points): 21 s on 4 vCPUs (AMD EPYC).", "Together these used 11 vCPU-minutes."]}}